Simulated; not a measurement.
{"formula": "FrTa(PO4)2", "space_group": "C2/m", "property": "Bader charges", "method": {"name": "r²SCAN, with Bader's analysis of the density", "program": "our DFT code", "known_error": "In our tests on over 100 crystals, our DFT code's and VASP's mean charges of an element differed by 0.01 e in the median, and by about 0.3 e at most, in perchlorates, where our DFT code's match a calculation with all the electrons."}, "notes": ["Sites are numbered by element in the order of the structure's list, and are given only where an element's atoms differ by 0.05 e or more.", "A Bader charge is not an oxidation state: in a salt it's usually smaller, and in an alloy it also counts how the atoms share the space.", "Our own script averages the atoms' charges, and gives any maximum of the density on a bond between two like atoms of a non-metal or metalloid to those atoms.", "The values leave out spin–orbit coupling.", "The remaining notes are on the crystal's structure and ground state.", "Nearly all the compounds of Fr from which the hull is built are copies of like elements' compounds, so a missing competing phase is likelier than usual.", "In a wide-gap oxide of Ti, V, Nb, Ta, Mo or W, the gap in r²SCAN is typically 0 to 15% below the measured edge of absorption, by our tests."], "structure": {"cell": {"a": 8.768, "b": 5.251, "c": 9.08, "beta": 93.31}, "sites": [["Fr", "2a", 0, 0, 0], ["Ta", "2c", 0, 0, 0.5], ["P", "4i", 0.3555, 0, 0.6879], ["O", "4i", 0.2099, 0, 0.5812], ["O", "4i", 0.3228, 0, 0.8457], ["O", "8j", 0.0502, 0.2637, 0.3562]], "relaxed_in": "r²SCAN", "starting_structure": "a guess, made by putting other elements into another crystal's structure, with its cell estimated from like compounds, by learned potentials and a fit to DFT's volumes"}, "values": {"mean_charges_e": {"Fr": 0.94, "Ta": 3.17, "P": 3.89, "O": -1.49}, "charges_of_unlike_sites_e": {"O1": -1.45, "O2": -1.56, "O3": -1.47}, "mean_basin_volumes_Å3": {"Fr": 42.0, "Ta": 8.8, "P": 2.9, "O": 17.0}}, "ground_state": {"method": "r²SCAN", "program": "our DFT code", "energy_above_hull_meV_per_atom": 0, "magnetic_order": "none"}, "notes_on_the_results": {"notes": ["The basins leave out 8% of the cell, where the density is under 0.001 electrons per bohr³."]}, "run_times": {"this_property": ["Our DFT code, r²SCAN single point with Bader charges (12 atoms, 180 k-points): 72 s on 4 vCPUs (Intel Xeon)."]}}